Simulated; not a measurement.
{"material": "Fd-3m PrPt₂(100) on Pnma Sb₂Se₃(100)", "family": "metals on semiconductors and insulators", "design": {"substrate": "Sb2Se3", "film": "PrPt2", "fit": 1}, "method": "One abrupt interface between two stoichiometric slabs in vacuum, at 0 K, with the film strained to the substrate. Indices are on the axes of each space group's standard setting. Each crystal was relaxed beforehand in r²SCAN+rVV10 in VASP. The learned potential PET-MAD ranked its faces and endings, and with D3 chose the arrangement, and but for magnetic metals and some other magnets set the film's thinning and inner displacements and each slab's far face, which DFT holds as they are. r²SCAN+rVV10 in our DFT code (PAW, 480 eV, dipole correction) relaxed up to 6 Å on each side of the interface, and the same atoms of each slab alone, for up to three pairs of endings. The values are those of the pair with the highest work of separation less the cost of its two cuts, which is the potential's less what the bare slabs gain in DFT. Band edges are those of the unstrained bulk crystals in HSE06, plus any spin–orbit shift from r²SCAN in VASP, lined up by the atoms' potentials in each slab's middle, and followed to the interface along any field there.", "check_against_measurements": {"summary": "The barriers were compared with published measurements on 249 pairs, whatever face was measured and with a pair's two barriers related by its measured gap, and were 0.45 eV off for electrons and 0.53 for holes (root mean square), with the largest misses on wide gaps. Their differences between two substrates under one metal beat predicting none, though for electrons only narrowly without the gaps of over 5 eV, but those between two metals on one substrate didn't: they were 0.44 eV off against 0.38, though 70% of those measured at 0.2 eV or more had the right sign. The works were compared with those of 62 pairs, mostly from liquid drops on ceramics or glass and then raised by 28% (the median by which the solid metals' calculated surface energies exceed their liquids' measured surface tensions), and were 0.76 J/m² too high on average, most of all on nitrides, SiC and diamond, and their differences were worse than predicting none (1.04 against 0.54 J/m²). The dipole is unchecked. Where two metals' barriers were calculated to differ by 0.65 eV or more, the measured difference was typically a third of that, so a ranking of metals is the calculation's, and may not hold in real contacts. The 25 electron barriers that were calculated at 0.6 eV or less, with 1.5 eV or more for holes, were 0.5 eV too low on average. About a fifth of the library was added after this comparison: most of its magnets, ordered alloys and semimetals, every crystal of over 24 atoms, and those with Pr, Nd or a noble gas. Eleven electron barriers with those metals, seven of them Cr's, were then 0.77 eV off, or 0.43 without Cr on BN, which was 2.2 eV too low. Three more were stopped unfinished.", "properties": {"electron barrier": {"bar": "missed, with an error in a change of substrate of 0.63 eV, against a bar of 0.40 and 1.31 for predicting no change", "least_change_taken_as_resolved": "0.65 eV"}, "hole barrier": {"bar": "missed, with an error in a change of substrate of 0.80 eV, against a bar of 0.40 and 1.71 for predicting no change", "least_change_taken_as_resolved": "0.8 eV"}}, "failed": {"a barrier's change between two metals on one substrate": "an error of 0.44 eV, against a bar of 0.40 and 0.38 for predicting no change", "work of separation": "an error in a change of 1.04 J/m², against a bar of 0.45 and 0.54 for predicting no change"}}, "known_limit": "Against measurements of liquid metals on crystals with a gap, this method's works of separation did worse than predicting no change. They are those of ideal, clean faces, and can be many times the measured ones, above all on diamond, SiC and nitrides.", "warnings": ["The 4f electrons of Pr are held in the core, as for a trivalent atom, by pslibrary's PAW files with an added f projector that was set by agreement with VASP.", "Nothing tests how far the two crystals would react in time, or whether this interface could be grown. Other faces, endings or oxygen contents can give very different values."], "caution": "Some of these results are doubtful; see the notes after them.", "substrate": {"formula": "Sb2Se3", "space_group": "Pnma", "lattice_lengths_A": [11.993, 3.991, 11.636], "face": "(100)", "cells_in_the_ending": 1, "outer_planes_before_relaxing": "Se, SbSe at 0.9 Å, SbSe at 2.0 Å, SbSe at 3.0 Å", "on_the_relaxed_bare_face": "each element's outermost atom lies at a depth of 0.0 Å for Se and 0.9 Å for Sb", "hse06_gap_eV": 1.34, "r2scan_rvv10_gap_without_spin_orbit_coupling_eV": 1.12, "spin_orbit_coupling_included": true, "bare_ionisation_energy_eV": 5.47, "bare_electron_affinity_eV": 4.13}, "film": {"formula": "PrPt2", "space_group": "Fd-3m", "lattice_lengths_A": [7.769, 7.769, 7.769], "face": "(100)", "cells_in_the_ending": 1, "outer_planes_before_relaxing": "Pr, Pt₂ at 1.0 Å, Pr at 1.9 Å, Pt₂ at 2.9 Å", "on_the_relaxed_bare_face": "each element's outermost atom lies at a depth of 0.0 Å for Pt and 0.4 Å for Pr", "note": "The lattice lengths are the unstrained crystal's, and the bare levels the strained film's.", "bare_work_function_eV": 2.97}, "fit": "3 cells of PrPt₂(100) on 2 of Sb₂Se₃(100), with [001] along [010], in 92.9 Å² and 134 atoms; the film is strained by +2.8% and −0.1% in the plane and −1.5% along its normal", "values": {"electron_barrier_eV": 0.67, "hole_barrier_eV": 0.67, "work_of_separation_J_per_m2": 2.52, "shortest_distance_across_A": 2.5, "interface_dipole_eV": -1.83}, "standard_errors": {}, "definitions": {"electron_barrier_eV": "The substrate's conduction edge less the Fermi level.", "hole_barrier_eV": "The Fermi level less the substrate's valence edge.", "work_of_separation_J_per_m2": "The energy to part the interface into two relaxed slabs, with the film still strained.", "shortest_distance_across_A": "The shortest distance between an atom of the substrate and one of the film.", "interface_dipole_eV": "How far joining raises the film's levels against the substrate's, from where a common vacuum level puts them."}, "search": ["the learned potential PET-MAD, with D3's dispersion, relaxed 32 placings of 3 pairs of endings, and has a work of separation of 2.19 J/m² for this one", "Sb₂Se₃ ends, before relaxing and in one cell of its face, in Se, SbSe at 0.9 Å, SbSe at 2.0 Å, SbSe at 3.0 Å", "PrPt₂ ends, before relaxing and in one cell of its face, in Pr, Pt₂ at 1.0 Å, Pr at 1.9 Å, Pt₂ at 2.9 Å", "the potential has no spin, and was given La in place of Pr"], "other_endings": ["in the same DFT with PrPt₂ ending in Pt, Pr at 1.0 Å, Pt₂ at 1.9 Å, Pr at 2.9 Å (the cut goes through a plane of Pt₂, and leaves it partly filled, with Pt), which ranks 1.01 J/m² behind: electron barrier 0.24 eV, hole barrier 1.10 eV, dipole −1.44 eV and work of separation 1.66 J/m², with a bare work function of 2.93 eV for PrPt₂ and Pt–Se nearest across (its joined cell's furthest atom, of Se, moved 3.15 Å; less sure, for a rearranged joined cell, a rearranged bare slab and the start of a reaction or of mixing)", "in the same DFT with PrPt₂ ending in Pt₂, Pr at 1.0 Å, Pt₂ at 1.9 Å, Pr at 2.9 Å, which ranks 1.12 J/m² behind: electron barrier 0.54 eV, hole barrier 0.80 eV, dipole −0.41 eV and work of separation 1.47 J/m², with a bare work function of 4.27 eV for PrPt₂ and Pt–Se nearest across (its joined cell's furthest atom, of Se, moved 2.81 Å; less sure, for a rearranged joined cell and the start of a reaction or of mixing)"], "bonding": "shortest distance across 2.50 Å (Pt–Se, the film's atom first); contacts within 1.17 times their covalent radii and 0.7 Å of both atoms' shortest: Pt–Se 4.3 per nm² at 2.50–2.55 Å, Pt–Sb 4.3 per nm² at 2.55–3.05 Å, Pr–Se 18.3 per nm² at 2.90–3.22 Å, Pr–Sb 6.5 per nm² at 3.23–3.46 Å", "structure": {"cell_A": [[-7.983, 0.0, 0.0], [-3.991, -11.636, 0.0], [0.0, 0.0, 50.4]], "symbols": "Se Sb Se Se Sb Sb Se Se Sb Se Se Sb Se Se Sb Sb Se Se Sb Se Se Sb Se Se Sb Sb Se Se Sb Se Se Sb Se Se Sb Sb Se Se Sb Se Se Sb Se Se Sb Sb Se Se Sb Se Se Sb Se Se Sb Sb Se Se Sb Se Se Sb Se Se Sb Sb Se Se Sb Se Se Sb Se Se Sb Sb Se Se Sb Se Pt Pt Pr Pt Pt Pr Pt Pt Pr Pt Pt Pr Pt Pt Pr Pt Pt Pr Pt Pt Pr Pt Pt Pr Pt Pt Pr Pt Pt Pr Pt Pt Pr Pt Pt Pr Pt Pt Pr Pt Pt Pr Pt Pt Pr Pt Pt Pr Pt Pt Pr Pt Pt Pr", "substrate_atoms": 80, "positions_from_the_learned_potential_A": [[-6.99, -9.42, 7.52], [-5.0, -11.11, 8.39], [-5.0, -6.36, 8.34], [-6.99, -1.55, 9.52], [-6.99, -7.59, 9.58], [-4.99, -3.76, 10.5], [-4.99, -10.14, 10.77], [-6.99, -5.22, 11.6], [-6.99, -0.42, 11.85], [-4.99, -2.25, 12.67], [-6.99, -8.07, 13.62], [-4.99, -6.26, 14.4], [-4.99, -11.0, 14.62], [-6.99, -4.33, 15.51], [-6.99, -9.64, 15.79], [-4.99, -2.0, 16.51], [-4.99, -7.3, 16.79], [-6.99, -0.63, 17.68], [-6.99, -5.38, 17.89], [-4.99, -3.57, 18.67], [-6.99, -9.39, 19.62], [-4.99, -11.2, 20.4], [-4.99, -6.45, 20.61], [-6.99, -1.49, 21.5], [-6.99, -7.81, 21.78], [-4.99, -3.82, 22.5], [-4.99, -10.15, 22.78], [-6.99, -5.18, 23.67], [-6.99, -0.44, 23.88], [-4.99, -2.25, 24.66], [-6.89, -7.95, 25.62], [-5.09, -5.26, 26.74], [-4.95, -11.02, 26.65], [-7.03, -4.13, 27.78], [-6.86, -9.58, 27.59], [-3.94, -1.54, 28.72], [-4.57, -6.86, 28.97], [-3.67, -9.24, 31.46], [-7.6, -5.41, 31.42], [-5.08, -3.12, 31.77], [-10.98, -9.42, 7.52], [-8.99, -11.11, 8.39], [-8.99, -6.36, 8.34], [-2.99, -1.55, 9.52], [-3.0, -7.59, 9.58], [-8.99, -3.76, 10.5], [-8.98, -10.14, 10.77], [-3.0, -5.22, 11.6], [-3.0, -0.42, 11.85], [-1.0, -2.25, 12.67], [-2.99, -8.07, 13.62], [-8.98, -6.26, 14.4], [-8.98, -11.0, 14.62], [-2.99, -4.33, 15.51], [-10.98, -9.64, 15.79], [-1.0, -2.0, 16.51], [-8.98, -7.3, 16.79], [-2.99, -0.63, 17.68], [-2.99, -5.38, 17.89], [-8.98, -3.57, 18.67], [-10.98, -9.39, 19.62], [-8.98, -11.2, 20.4], [-8.98, -6.45, 20.61], [-2.99, -1.49, 21.5], [-2.99, -7.81, 21.78], [-8.98, -3.82, 22.5], [-8.98, -10.15, 22.78], [-2.99, -5.18, 23.67], [-2.99, -0.44, 23.88], [-1.0, -2.25, 24.66], [-10.76, -8.13, 25.72], [-8.82, -6.29, 26.41], [-8.79, -11.26, 27.05], [-3.14, -3.61, 27.35], [-10.95, -8.93, 28.1], [-1.13, -0.97, 28.86], [-8.97, -7.3, 28.89], [-8.19, -10.59, 31.33], [-1.63, -3.8, 30.13], [-1.16, -1.94, 32.04], [-7.25, -1.29, 42.88], [-9.17, -10.83, 42.87], [-10.2, -7.99, 42.57], [-11.22, -10.91, 41.08], [-5.21, -8.98, 41.09], [-8.21, -9.94, 40.24], [-3.21, -8.96, 39.22], [-5.22, -10.92, 39.22], [-6.22, -0.24, 38.26], [-3.26, -6.99, 37.33], [-9.2, -8.99, 37.27], [-4.15, -9.85, 36.23], [-7.27, -1.14, 35.51], [-9.15, -10.97, 35.41], [-9.46, -8.71, 33.46], [-11.36, -11.02, 33.54], [-5.07, -8.81, 33.48], [-6.51, -8.36, 30.66], [-3.25, -5.17, 42.88], [-1.18, -3.07, 42.87], [-2.22, -0.23, 42.57], [-3.23, -3.16, 41.08], [-5.21, -1.22, 41.09], [-8.21, -2.18, 40.24], [-3.21, -1.2, 39.22], [-5.22, -3.16, 39.22], [-2.22, -4.12, 38.26], [-7.16, -10.9, 37.29], [-1.24, -1.23, 37.34], [-4.09, -2.15, 36.28], [-3.35, -5.12, 35.34], [-1.25, -3.26, 35.48], [-6.49, -11.54, 33.68], [-3.09, -3.1, 33.54], [-5.27, -1.3, 33.61], [-6.6, -0.63, 30.96], [-7.25, -9.05, 42.88], [-5.18, -6.95, 42.87], [-6.21, -4.11, 42.57], [-7.22, -7.03, 41.08], [-9.2, -5.1, 41.09], [-4.22, -6.06, 40.24], [-7.21, -5.08, 39.22], [-9.21, -7.04, 39.22], [-6.22, -8.0, 38.26], [-7.23, -3.16, 37.32], [-5.26, -5.04, 37.29], [-8.44, -6.27, 36.21], [-7.12, -9.02, 35.35], [-5.27, -6.99, 35.47], [-6.49, -3.95, 34.33], [-7.02, -6.97, 33.46], [-9.34, -5.35, 33.5], [-3.82, -5.82, 32.05]], "relaxed_positions_A": [[-6.99, -9.42, 7.52], [-5.0, -11.11, 8.39], [-5.0, -6.36, 8.34], [-6.99, -1.55, 9.52], [-6.99, -7.59, 9.58], [-4.99, -3.76, 10.5], [-4.99, -10.14, 10.77], [-6.99, -5.22, 11.6], [-6.99, -0.42, 11.85], [-4.99, -2.25, 12.67], [-6.99, -8.07, 13.62], [-4.99, -6.26, 14.4], [-4.99, -11.0, 14.62], [-6.99, -4.33, 15.51], [-6.99, -9.64, 15.79], [-4.99, -2.0, 16.51], [-4.99, -7.3, 16.79], [-6.99, -0.63, 17.68], [-6.99, -5.38, 17.89], [-4.99, -3.57, 18.67], [-6.99, -9.39, 19.62], [-4.99, -11.2, 20.4], [-4.99, -6.45, 20.61], [-6.99, -1.49, 21.5], [-6.99, -7.81, 21.78], [-4.99, -3.82, 22.5], [-4.99, -10.15, 22.78], [-6.99, -5.18, 23.67], [-6.99, -0.44, 23.88], [-4.99, -2.25, 24.66], [-7.27, -8.09, 25.36], [-5.3, -4.85, 27.42], [-5.23, -10.99, 26.49], [-6.82, -3.12, 28.45], [-7.14, -9.53, 27.45], [-2.96, -2.14, 29.27], [-4.81, -6.53, 29.42], [-3.56, -8.87, 31.63], [-7.86, -6.13, 31.49], [-4.99, -3.13, 31.91], [-10.98, -9.42, 7.52], [-8.99, -11.11, 8.39], [-8.99, -6.36, 8.34], [-2.99, -1.55, 9.52], [-3.0, -7.59, 9.58], [-8.99, -3.76, 10.5], [-8.98, -10.14, 10.77], [-3.0, -5.22, 11.6], [-3.0, -0.42, 11.85], [-1.0, -2.25, 12.67], [-2.99, -8.07, 13.62], [-8.98, -6.26, 14.4], [-8.98, -11.0, 14.62], [-2.99, -4.33, 15.51], [-10.98, -9.64, 15.79], [-1.0, -2.0, 16.51], [-8.98, -7.3, 16.79], [-2.99, -0.63, 17.68], [-2.99, -5.38, 17.89], [-8.98, -3.57, 18.67], [-10.98, -9.39, 19.62], [-8.98, -11.2, 20.4], [-8.98, -6.45, 20.61], [-2.99, -1.49, 21.5], [-2.99, -7.81, 21.78], [-8.98, -3.82, 22.5], [-8.98, -10.15, 22.78], [-2.99, -5.18, 23.67], [-2.99, -0.44, 23.88], [-1.0, -2.25, 24.66], [-11.22, -7.82, 25.7], [-9.09, -6.37, 26.22], [-9.3, -11.05, 27.38], [-2.93, -3.7, 27.25], [-11.04, -8.96, 27.99], [-0.98, -0.08, 29.06], [-9.09, -7.31, 28.71], [-8.07, -10.81, 31.7], [-1.97, -4.08, 31.22], [-0.44, -0.88, 31.88], [-7.21, -1.46, 42.98], [-9.13, -10.99, 42.97], [-10.17, -8.15, 42.67], [-11.18, -11.08, 41.18], [-5.17, -9.14, 41.19], [-8.18, -10.1, 40.34], [-3.18, -9.13, 39.32], [-5.18, -11.08, 39.32], [-6.18, -0.41, 38.36], [-3.15, -7.18, 37.46], [-9.11, -9.08, 37.39], [-4.04, -9.98, 36.31], [-7.2, -1.36, 35.66], [-9.18, -11.08, 35.58], [-9.33, -8.84, 33.55], [-11.22, -11.19, 33.7], [-5.03, -9.07, 33.64], [-6.25, -8.87, 30.55], [-3.22, -5.33, 42.98], [-1.15, -3.24, 42.97], [-2.18, -0.4, 42.67], [-3.2, -3.32, 41.18], [-5.17, -1.38, 41.19], [-8.18, -2.35, 40.34], [-3.18, -1.37, 39.32], [-5.18, -3.32, 39.32], [-2.19, -4.29, 38.36], [-7.16, -11.12, 37.39], [-1.23, -1.35, 37.43], [-4.38, -2.54, 36.26], [-3.23, -5.28, 35.61], [-1.3, -3.32, 35.61], [-6.37, -11.85, 34.07], [-3.07, -3.28, 33.58], [-5.19, -1.4, 33.73], [-5.95, -0.89, 30.09], [-7.21, -9.21, 42.98], [-5.14, -7.12, 42.97], [-6.18, -4.28, 42.67], [-7.19, -7.2, 41.18], [-9.16, -5.26, 41.19], [-4.18, -6.22, 40.34], [-7.17, -5.25, 39.32], [-9.18, -7.2, 39.32], [-6.18, -8.17, 38.36], [-7.24, -3.35, 37.46], [-5.18, -5.28, 37.49], [-8.12, -6.21, 36.27], [-7.03, -9.18, 35.51], [-5.14, -7.19, 35.64], [-7.59, -3.29, 33.28], [-6.9, -7.1, 33.65], [-9.4, -5.72, 33.73], [-4.24, -6.04, 32.55]], "largest_force_eV_per_A": 0.052}, "notes_on_the_results": {"warnings": ["The joined cell has rearranged, moving an atom of Se in Sb₂Se₃ by 4.0 Å and an atom of Pr in PrPt₂ by 3.7 Å, and another search could end elsewhere.", "The crystals have begun to react or mix, and the values include that. These atoms have lost at least half of their shortest bonds to their own crystal, and are bonded to the other: 2 Se of Sb₂Se₃ (from Sb to Pr), 1 Sb of Sb₂Se₃ (from Se to Pr), 3 Se of Sb₂Se₃ (from Sb to Pt), 2 Sb of Sb₂Se₃ (from Se to Pt), 2 Pr of PrPt₂ (from Pt to Se) and 1 Pr of PrPt₂ (from Pr to Se).", "Alone, the slab of PrPt₂ has rearranged, moving an atom of Pr by 3.7 Å. Its bare levels are that slab's, and the work is measured against it."]}, "run_times": ["structure search with the learned potential PET-MAD and D3 (134 atoms): 359 s on 16 vCPUs (AMD EPYC).", "r²SCAN+rVV10 potentials and edges of a bulk crystal in our DFT code (20 atoms): 27 s on 16 vCPUs (AMD EPYC).", "HSE06 band edges of a bulk crystal in our DFT code (20 atoms): 43 s on 16 vCPUs (AMD EPYC).", "r²SCAN+rVV10 relaxation of a slab in our DFT code, 7 runs (54 to 134 atoms): 82 to 1,614 s each on 16 vCPUs (AMD EPYC, Intel Xeon).", "r²SCAN+rVV10 single point of a slab in our DFT code, 7 runs (54 to 134 atoms): 90 to 728 s each on 16 vCPUs (AMD EPYC, Intel Xeon)."]}